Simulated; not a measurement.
{"series": "the Ga 2p line of Ga that is bonded to three N and one H at an interface, from that of the Al₀.₂₅Ga₀.₇₅N there, by the stack", "what_changes": "the stack, and the atom's own place and strain", "about": "These values are gathered from the members' own records, and the series may have further members that aren't given here. A pair of members is compared in the methods that have both. The methods disagree on it if two put it in opposite orders, each by more than any stated margin, and it's otherwise too close to tell if one is within that margin. Signs are counted likewise. A percentage is null where the mean size is within the margin. Agreement between methods doesn't show that they're right.", "quantities": [{"quantity": "its shift, in eV", "methods_and_checks": ["XPS binding energies by ΔSCF in VASP 6.6.1, with plane waves to 420 eV and PAW potentials, in the screened hybrid HSE06, the meta-GGA r²SCAN and the GGA PBEsol, each self-consistent. A binding energy is the total energy with one core electron taken from one atom, less the ground state's, with the atoms held. The valence electrons relax about the hole. The hole is spherical and has no spin, and the other core electrons are frozen, so there are no multiplets, spin–orbit splittings, satellites or widths. The structures were relaxed beforehand in our DFT code's HSE06. The runs have the one k-point (¼, ¼, ¼). The electron leaves the cell, and the hole's periodic images are removed by this study's own solution of Komsa and Pasquarello's model, with the layers' calculated optical permittivities. That leaves a lone hole at its nearest interface, with the thick layer on each side going on for ever, and with any layer of under 8.5 Å between them as it is. No layer has free carriers. Each binding energy is calculated as a difference from the same line in a gas. A shift uses no measured value. The valence edge of Al₀.₂₅Ga₀.₇₅N is its bulk's, at the layer's middle in the clean stack, in each functional's own bands, and a crystal's includes spin–orbit coupling. Its distance from this cell's last filled level is our DFT code's, with r²SCAN's for PBEsol. A measurement from the Fermi level is higher by that level's height over the edge. Against measurements, this study's HSE06 values (r²SCAN's at metals) were off on average by 0.32 eV (28.4%) in 55 shifts of atoms at interfaces or defects (with the right sign in 50 of the 51 of 0.3 eV or more), 0.33 eV (12.1%) in 16 shifts between layers (with the right sign in 16 of the 16 of 0.3 eV or more) and 0.42 eV (42% of a typical shift of 1 eV) in 38 lines counted from another element's or from a metal's Fermi level. Our marks are 25% with nine right signs in ten for each of the first two groups, and 0.5 eV for the third. By those, the first misses. Without GeO₂'s values, whose miss led us to change Ge's PAW file, the first group was 0.29 eV (26.6%) off, and the first misses. 49 more measured values have no calculated one. A measured peak's assignment to a bonding is itself often inferred, and some were measured on another shell, as Ga's and Ge's 3d. Of the shifts in the first two groups, Ga's 6 were 0.39 eV (55%) off, too small. As a test of the frozen core, HSE06's shifts between gas molecules were set against all-electron ΔSCF in PySCF: Ga 2p was, on average over 2 shifts, 0.08 eV (5%) too large. Each value is one atom's, in one small model, and atoms of one bonding differ by a few tenths of an eV in a glass. The core is frozen but for the hole."], "members": [{"member": "Ga137 in a stack of Si₃N₄ on the polar faces of Al₀.₂₅Ga₀.₇₅N, 0.6 Å into the Al₀.₂₅Ga₀.₇₅N from interface 1", "HSE06": -0.11, "r²SCAN": -0.09, "PBEsol": -0.09}, {"member": "Ga138 in a stack of SiO₂ on the polar faces of Al₀.₂₅Ga₀.₇₅N, 0.7 Å into the Al₀.₂₅Ga₀.₇₅N from interface 1", "HSE06": -0.43, "r²SCAN": -0.4, "PBEsol": -0.39}, {"member": "Ga144 in a stack of Al₂O₃ on Al₀.₂₅Ga₀.₇₅N(0001), 0.9 Å into the Al₀.₂₅Ga₀.₇₅N from interface 1", "note": "The disorder of so small a cell leaves a built-in field of about 0.6 V/nm in the film, in HSE06, which shifts its levels with depth. The Al₂O₃ has partly ordered, following the crystal, with its O in five planes, so it is no true glass, though its band edges are taken as the glass's.", "HSE06": -0.21, "r²SCAN": -0.19, "PBEsol": -0.2}], "agreement": {"margin": 0.1, "all methods": {"on_each_member's_sign": {"agree": 2, "disagree": 0, "too_close_to_tell": 1}, "on_each_pair's_order": {"agree": 2, "disagree": 0, "too_close_to_tell": 1}}, "r²SCAN against HSE06": {"on_each_member's_sign": {"agree": 2, "disagree": 0, "too_close_to_tell": 1}, "on_each_pair's_order": {"agree": 2, "disagree": 0, "too_close_to_tell": 1}, "mean_difference": 0.0233, "mean_absolute_difference_as_percent_of_the_mean_size": 9.3, "mean_absolute_difference_in_changes_between_members_as_percent_of_their_mean_size": 3.1}, "PBEsol against HSE06": {"on_each_member's_sign": {"agree": 2, "disagree": 0, "too_close_to_tell": 1}, "on_each_pair's_order": {"agree": 2, "disagree": 0, "too_close_to_tell": 1}, "mean_difference": 0.0233, "mean_absolute_difference_as_percent_of_the_mean_size": 9.3, "mean_absolute_difference_in_changes_between_members_as_percent_of_their_mean_size": 9.4}}}]}